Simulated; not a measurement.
{"material": "F-43m InAs(110) on Pm-3m LaAlO₃(110)", "family": "junctions of semiconductors and insulators", "design": {"substrate": "LaAlO3 Pm-3m", "film": "InAs", "fit": 1}, "method": "One abrupt interface between two stoichiometric slabs in vacuum, at 0 K, with the film strained to the substrate. Indices are on the axes of each space group's standard setting. Each crystal was relaxed beforehand in r²SCAN+rVV10 in VASP. The learned potential PET-MAD ranked its faces and endings, and with D3 chose the arrangement, and but for magnetic metals and some other magnets set the film's thinning and inner displacements and each slab's far face, which DFT holds as they are. r²SCAN+rVV10 in our DFT code (PAW, 480 eV, dipole correction) relaxed up to 6 Å on each side of the interface, and the same atoms of each slab alone, for up to three pairs of endings. The values are those of the pair with the highest work of separation less the cost of its two cuts, which is the potential's less what the bare slabs gain in DFT. Band edges are those of the unstrained bulk crystals in HSE06, plus any spin–orbit shift from r²SCAN in VASP, lined up by the atoms' potentials in each slab's middle, and followed to the interface along any field there.", "check_against_measurements": {"summary": "The valence offsets were compared with published measurements on 103 pairs, whatever face was measured, and the conduction offsets on 40, many of them derived from measured gaps. They were 0.91 and 0.93 eV off (root mean square). Half of the valence offsets were within 0.38 eV, but 19 missed by over 1 eV, and the worst by 3.9 eV. Sorted afterwards, those with a face that is said to be made neutral by a partly filled plane, or with a warning of a field, did no better than predicting no change, and those with a gap of over 6 eV were about 1.2 eV off. The work and the dipole are unchecked. About a fifth of the library was added after this comparison: most of its magnets, ordered alloys and semimetals, every crystal of over 24 atoms, and those with Pr, Nd or a noble gas.", "properties": {"valence offset": {"bar": "missed, with a mean error in a change of 0.92 eV, against a bar of 0.35 and 1.76 for predicting no change", "least_change_taken_as_resolved": "0.95 eV"}, "conduction offset": {"bar": "missed, with a mean error in a change of 0.70 eV, against a bar of 0.35 and 1.42 for predicting no change", "least_change_taken_as_resolved": "0.95 eV"}}}, "known_limit": "Our DFT code often warns that a k-mesh, which is shifted off Γ, lacks the crystal's symmetry. For 107 bulk crystals with that warning, the HSE06 gaps were within 0.1 eV of VASP's. Its effect on the slabs is untested.", "warnings": ["Nothing tests how far the two crystals would react in time, or whether this interface could be grown. Other faces, endings or oxygen contents can give very different values."], "caution": "Some of these results are doubtful; see the notes after them.", "substrate": {"formula": "LaAlO3", "space_group": "Pm-3m", "lattice_lengths_A": [3.775, 3.775, 3.775], "face": "(110)", "cells_in_the_ending": 1, "outer_planes_before_relaxing": "O, LaAlO at 1.3 Å, O₂ at 2.7 Å (the cut goes through a plane of O₂, and leaves it partly filled, with O)", "on_the_relaxed_bare_face": "each element's outermost atom lies at a depth of 0.0 Å for O, 0.9 Å for La and 1.1 Å for Al", "hse06_gap_eV": 4.87, "r2scan_rvv10_gap_without_spin_orbit_coupling_eV": 4.0, "spin_orbit_coupling_included": true, "bare_ionisation_energy_eV": 7.39, "bare_electron_affinity_eV": 2.53}, "film": {"formula": "InAs", "space_group": "F-43m", "lattice_lengths_A": [6.088, 6.088, 6.088], "face": "(110)", "cells_in_the_ending": 1, "outer_planes_before_relaxing": "InAs, InAs at 2.2 Å", "on_the_relaxed_bare_face": "each element's outermost atom lies at a depth of 0.0 Å for As and 0.7 Å for In", "note": "The lattice lengths are the unstrained crystal's, and the bare levels the strained film's.", "hse06_gap_eV": 0.29, "r2scan_rvv10_gap_without_spin_orbit_coupling_eV": 0.12, "spin_orbit_coupling_included": true, "bare_ionisation_energy_eV": 5.15, "bare_electron_affinity_eV": 4.86}, "fit": "3 cells of InAs(110) on 4 of LaAlO₃(110), with [1-1-2] along [001], in 80.6 Å² and 206 atoms; the film is strained by +1.3% and +1.3% in the plane and −0.8% along its normal", "values": {"valence_offset_eV": 2.65, "conduction_offset_eV": -1.93, "work_of_separation_J_per_m2": 0.57, "shortest_distance_across_A": 2.14, "interface_dipole_eV": 0.41, "alignment": "straddling (type I), with the lower conduction edge in InAs and the higher valence edge in InAs"}, "standard_errors": {}, "definitions": {"valence_offset_eV": "The film's valence edge less the substrate's.", "conduction_offset_eV": "The film's conduction edge less the substrate's.", "work_of_separation_J_per_m2": "The energy to part the interface into two relaxed slabs, with the film still strained.", "shortest_distance_across_A": "The shortest distance between an atom of the substrate and one of the film.", "interface_dipole_eV": "How far joining raises the film's levels against the substrate's, from where a common vacuum level puts them."}, "search": ["the learned potential PET-MAD, with D3's dispersion, relaxed 32 placings, and has a work of separation of 0.66 J/m² for this one", "LaAlO₃ ends, before relaxing and in one cell of its face, in O, LaAlO at 1.3 Å, O₂ at 2.7 Å (the cut goes through a plane of O₂, and leaves it partly filled, with O)", "InAs ends, before relaxing and in one cell of its face, in InAs, InAs at 2.2 Å"], "other_endings": [], "bonding": "shortest distance across 2.14 Å (In–O, the film's atom first); contacts within 1.17 times their covalent radii and 0.7 Å of both atoms' shortest: In–O 2.5 per nm² at 2.14–2.26 Å, As–La 2.5 per nm² at 3.17–3.23 Å, In–La 1.2 per nm² at 4.04 Å", "structure": {"cell_A": [[7.55, 0.0, 0.0], [0.0, 10.677, 0.0], [0.0, 0.0, 56.0]], "symbols": "O La Al O O O La Al O O O La Al O O O La Al O O O La Al O O O La Al O O O La Al O O O La Al O O O La Al O O O La Al O O O La Al O O O La Al O O O La Al O O O La Al O O O La Al O O O La Al O O O La Al O O O La Al O O O La Al O O O La Al O O O La Al O O O La Al O O O La Al O O O La Al O O O La Al O O O La Al O O O La Al O O O La Al O O In As In As In As In As In As In As In As In As In As In As In As In As In As In As In As In As In As In As In As In As In As In As In As In As In As In As In As In As In As In As In As In As In As", "substrate_atoms": 140, "positions_from_the_learned_potential_A": [[1.89, 4.32, 7.21], [0.0, 5.28, 8.18], [1.89, 2.82, 8.28], [0.0, 2.53, 8.11], [1.89, 1.28, 9.42], [1.89, 3.9, 9.74], [7.55, 2.65, 10.92], [1.89, 5.34, 10.89], [0.0, 5.36, 10.9], [1.89, 4.06, 12.3], [1.89, 1.38, 12.19], [0.0, 0.0, 13.57], [1.89, 2.67, 13.57], [0.0, 2.67, 13.57], [1.89, 1.33, 14.91], [1.89, 4.0, 14.91], [0.0, 2.67, 16.24], [1.89, 0.0, 16.24], [0.0, 0.0, 16.24], [1.89, 4.0, 17.58], [1.89, 1.33, 17.58], [0.0, 0.0, 18.91], [1.89, 2.67, 18.91], [0.0, 2.67, 18.91], [1.92, 1.39, 20.31], [1.91, 4.07, 20.19], [7.51, 2.63, 21.58], [1.87, 10.66, 21.57], [7.55, 0.03, 21.5], [1.82, 3.93, 22.79], [1.83, 1.21, 23.08], [0.01, 10.6, 24.45], [1.86, 2.74, 24.11], [7.55, 2.56, 24.3], [1.92, 3.94, 25.43], [1.89, 9.66, 7.21], [0.0, 10.61, 8.18], [1.89, 8.16, 8.28], [0.0, 7.87, 8.11], [1.89, 6.62, 9.42], [1.89, 9.23, 9.74], [7.55, 7.99, 10.92], [1.89, 0.0, 10.89], [0.0, 0.02, 10.9], [1.89, 9.4, 12.3], [1.89, 6.72, 12.19], [0.0, 5.34, 13.57], [1.89, 8.01, 13.57], [0.0, 8.01, 13.57], [1.89, 6.67, 14.91], [1.89, 9.34, 14.91], [0.0, 8.01, 16.24], [1.89, 5.34, 16.24], [0.0, 5.34, 16.24], [1.89, 9.34, 17.58], [1.89, 6.67, 17.58], [0.0, 5.34, 18.91], [1.89, 8.01, 18.91], [0.0, 8.01, 18.91], [1.91, 6.73, 20.31], [1.91, 9.41, 20.16], [7.54, 7.99, 21.56], [1.88, 5.34, 21.58], [0.0, 5.37, 21.54], [1.81, 9.18, 22.69], [1.83, 6.58, 23.1], [0.01, 5.26, 24.3], [1.91, 8.14, 24.17], [7.54, 7.89, 24.44], [2.01, 9.65, 25.17], [5.66, 4.32, 7.21], [3.78, 5.28, 8.18], [5.66, 2.82, 8.28], [3.78, 2.53, 8.11], [5.66, 1.28, 9.42], [5.66, 3.9, 9.74], [3.77, 2.65, 10.92], [5.66, 5.34, 10.89], [3.78, 5.36, 10.9], [5.66, 4.06, 12.3], [5.66, 1.38, 12.19], [3.77, 0.0, 13.57], [5.66, 2.67, 13.57], [3.77, 2.67, 13.57], [5.66, 1.33, 14.91], [5.66, 4.0, 14.91], [3.77, 2.67, 16.24], [5.66, 0.0, 16.24], [3.77, 0.0, 16.24], [5.66, 4.0, 17.58], [5.66, 1.33, 17.58], [3.77, 0.0, 18.91], [5.66, 2.67, 18.91], [3.77, 2.67, 18.91], [5.63, 1.37, 20.29], [5.65, 4.05, 20.19], [3.8, 2.67, 21.55], [5.69, 0.0, 21.6], [3.78, 10.67, 21.64], [5.72, 3.89, 22.75], [5.71, 1.25, 23.07], [3.8, 10.68, 24.23], [5.67, 2.81, 24.27], [3.76, 2.6, 24.12], [5.66, 4.46, 25.22], [5.66, 9.66, 7.21], [3.78, 10.61, 8.18], [5.66, 8.16, 8.28], [3.78, 7.87, 8.11], [5.66, 6.62, 9.42], [5.66, 9.23, 9.74], [3.77, 7.99, 10.92], [5.66, 0.0, 10.89], [3.78, 0.02, 10.9], [5.66, 9.4, 12.3], [5.66, 6.72, 12.19], [3.77, 5.34, 13.57], [5.66, 8.01, 13.57], [3.77, 8.01, 13.57], [5.66, 6.67, 14.91], [5.66, 9.34, 14.91], [3.77, 8.01, 16.24], [5.66, 5.34, 16.24], [3.77, 5.34, 16.24], [5.66, 9.34, 17.58], [5.66, 6.67, 17.58], [3.77, 5.34, 18.91], [5.66, 8.01, 18.91], [3.77, 8.01, 18.91], [5.64, 6.71, 20.29], [5.64, 9.37, 20.22], [3.77, 8.01, 21.54], [5.68, 5.33, 21.59], [3.78, 5.36, 21.63], [5.74, 9.28, 22.82], [5.74, 6.59, 23.07], [3.78, 5.29, 24.26], [5.65, 8.12, 24.19], [3.79, 7.87, 24.15], [5.5, 9.51, 25.42], [5.53, 0.01, 48.06], [0.28, 9.64, 48.79], [1.39, 10.42, 46.51], [1.37, 2.4, 46.4], [5.19, 10.43, 44.26], [0.15, 9.54, 44.32], [1.4, 10.42, 42.16], [1.39, 2.4, 42.16], [5.18, 10.42, 40.03], [0.13, 9.52, 40.03], [1.4, 10.42, 37.89], [3.9, 9.52, 37.89], [5.18, 10.42, 35.76], [0.13, 9.52, 35.76], [1.4, 10.42, 33.62], [1.39, 2.4, 33.62], [5.23, 10.47, 31.56], [0.14, 9.48, 31.55], [1.47, 10.54, 29.54], [1.4, 2.48, 29.3], [5.29, 10.22, 27.53], [0.25, 9.73, 27.46], [0.49, 7.12, 48.06], [2.79, 6.08, 48.79], [3.91, 6.86, 46.51], [3.89, 9.52, 46.4], [0.16, 6.87, 44.26], [2.67, 5.98, 44.32], [3.92, 6.86, 42.16], [3.9, 9.52, 42.16], [0.14, 6.86, 40.03], [2.64, 5.96, 40.03], [3.92, 6.86, 37.89], [6.42, 5.96, 37.89], [0.14, 6.86, 35.76], [2.64, 5.96, 35.76], [3.92, 6.86, 33.62], [3.9, 9.52, 33.62], [0.13, 6.8, 31.48], [2.64, 5.94, 31.51], [3.95, 6.88, 29.42], [3.87, 9.48, 29.55], [0.48, 7.21, 27.82], [2.81, 6.21, 27.17], [3.01, 3.57, 48.06], [5.31, 2.52, 48.79], [6.42, 3.3, 46.51], [6.4, 5.96, 46.4], [2.67, 3.31, 44.26], [5.18, 2.42, 44.32], [6.43, 3.3, 42.16], [6.42, 5.96, 42.16], [2.66, 3.3, 40.03], [5.16, 2.4, 40.03], [6.43, 3.3, 37.89], [1.39, 2.4, 37.89], [2.66, 3.3, 35.76], [5.16, 2.4, 35.76], [6.43, 3.3, 33.62], [6.42, 5.96, 33.62], [2.66, 3.3, 31.49], [5.19, 2.44, 31.41], [6.37, 3.11, 29.08], [6.39, 5.83, 29.31], [2.82, 3.53, 27.32], [5.11, 2.1, 26.91]], "relaxed_positions_A": [[1.89, 4.32, 7.21], [0.0, 5.28, 8.18], [1.89, 2.82, 8.28], [0.0, 2.53, 8.11], [1.89, 1.28, 9.42], [1.89, 3.9, 9.74], [7.55, 2.65, 10.92], [1.89, 5.34, 10.89], [0.0, 5.36, 10.9], [1.89, 4.06, 12.3], [1.89, 1.38, 12.19], [0.0, 0.0, 13.57], [1.89, 2.67, 13.57], [0.0, 2.67, 13.57], [1.89, 1.33, 14.91], [1.89, 4.0, 14.91], [0.0, 2.67, 16.24], [1.89, 0.0, 16.24], [0.0, 0.0, 16.24], [1.89, 4.0, 17.58], [1.89, 1.33, 17.58], [0.0, 0.0, 18.91], [1.89, 2.67, 18.91], [0.0, 2.67, 18.91], [1.92, 1.39, 20.32], [1.91, 4.07, 20.19], [7.52, 2.62, 21.59], [1.87, 10.66, 21.58], [7.55, 0.04, 21.51], [1.82, 3.94, 22.8], [1.83, 1.21, 23.09], [0.01, 10.62, 24.43], [1.87, 2.75, 24.12], [7.54, 2.56, 24.3], [1.91, 3.94, 25.45], [1.89, 9.66, 7.21], [0.0, 10.61, 8.18], [1.89, 8.16, 8.28], [0.0, 7.87, 8.11], [1.89, 6.62, 9.42], [1.89, 9.23, 9.74], [7.55, 7.99, 10.92], [1.89, 0.0, 10.89], [0.0, 0.02, 10.9], [1.89, 9.4, 12.3], [1.89, 6.72, 12.19], [0.0, 5.34, 13.57], [1.89, 8.01, 13.57], [0.0, 8.01, 13.57], [1.89, 6.67, 14.91], [1.89, 9.34, 14.91], [0.0, 8.01, 16.24], [1.89, 5.34, 16.24], [0.0, 5.34, 16.24], [1.89, 9.34, 17.58], [1.89, 6.67, 17.58], [0.0, 5.34, 18.91], [1.89, 8.01, 18.91], [0.0, 8.01, 18.91], [1.91, 6.74, 20.32], [1.91, 9.42, 20.15], [7.54, 7.98, 21.57], [1.87, 5.34, 21.59], [-0.0, 5.37, 21.54], [1.8, 9.18, 22.69], [1.82, 6.58, 23.1], [0.02, 5.26, 24.32], [1.91, 8.15, 24.17], [7.55, 7.88, 24.46], [2.01, 9.66, 25.16], [5.66, 4.32, 7.21], [3.78, 5.28, 8.18], [5.66, 2.82, 8.28], [3.78, 2.53, 8.11], [5.66, 1.28, 9.42], [5.66, 3.9, 9.74], [3.77, 2.65, 10.92], [5.66, 5.34, 10.89], [3.78, 5.36, 10.9], [5.66, 4.06, 12.3], [5.66, 1.38, 12.19], [3.77, 0.0, 13.57], [5.66, 2.67, 13.57], [3.77, 2.67, 13.57], [5.66, 1.33, 14.91], [5.66, 4.0, 14.91], [3.77, 2.67, 16.24], [5.66, 0.0, 16.24], [3.77, 0.0, 16.24], [5.66, 4.0, 17.58], [5.66, 1.33, 17.58], [3.77, 0.0, 18.91], [5.66, 2.67, 18.91], [3.77, 2.67, 18.91], [5.63, 1.38, 20.3], [5.64, 4.06, 20.19], [3.8, 2.66, 21.56], [5.68, 0.0, 21.61], [3.78, 10.67, 21.65], [5.71, 3.89, 22.76], [5.71, 1.26, 23.06], [3.8, 10.68, 24.26], [5.67, 2.81, 24.28], [3.76, 2.61, 24.13], [5.66, 4.46, 25.23], [5.66, 9.66, 7.21], [3.78, 10.61, 8.18], [5.66, 8.16, 8.28], [3.78, 7.87, 8.11], [5.66, 6.62, 9.42], [5.66, 9.23, 9.74], [3.77, 7.99, 10.92], [5.66, 0.0, 10.89], [3.78, 0.02, 10.9], [5.66, 9.4, 12.3], [5.66, 6.72, 12.19], [3.77, 5.34, 13.57], [5.66, 8.01, 13.57], [3.77, 8.01, 13.57], [5.66, 6.67, 14.91], [5.66, 9.34, 14.91], [3.77, 8.01, 16.24], [5.66, 5.34, 16.24], [3.77, 5.34, 16.24], [5.66, 9.34, 17.58], [5.66, 6.67, 17.58], [3.77, 5.34, 18.91], [5.66, 8.01, 18.91], [3.77, 8.01, 18.91], [5.64, 6.71, 20.3], [5.64, 9.38, 20.22], [3.78, 8.0, 21.56], [5.68, 5.33, 21.59], [3.77, 5.36, 21.64], [5.75, 9.28, 22.84], [5.73, 6.59, 23.09], [3.78, 5.31, 24.26], [5.66, 8.13, 24.21], [3.79, 7.88, 24.15], [5.5, 9.5, 25.44], [5.53, -0.0, 48.09], [0.28, 9.63, 48.82], [1.39, 10.41, 46.53], [1.37, 2.39, 46.43], [5.19, 10.42, 44.29], [0.15, 9.53, 44.34], [1.4, 10.41, 42.19], [1.39, 2.39, 42.19], [5.18, 10.41, 40.06], [0.13, 9.51, 40.06], [1.4, 10.41, 37.92], [3.9, 9.51, 37.92], [5.18, 10.41, 35.79], [0.13, 9.51, 35.79], [1.4, 10.41, 33.65], [1.39, 2.39, 33.65], [5.22, 10.47, 31.58], [0.12, 9.48, 31.58], [1.44, 10.54, 29.58], [1.4, 2.49, 29.32], [5.3, 10.22, 27.57], [0.26, 9.75, 27.47], [0.5, 7.12, 48.09], [2.79, 6.07, 48.82], [3.91, 6.85, 46.53], [3.89, 9.51, 46.43], [0.16, 6.86, 44.29], [2.67, 5.97, 44.34], [3.92, 6.85, 42.19], [3.9, 9.51, 42.19], [0.14, 6.85, 40.06], [2.64, 5.95, 40.06], [3.92, 6.85, 37.92], [6.42, 5.95, 37.92], [0.14, 6.85, 35.79], [2.64, 5.95, 35.79], [3.92, 6.85, 33.65], [3.9, 9.51, 33.65], [0.12, 6.79, 31.5], [2.64, 5.94, 31.54], [3.96, 6.88, 29.46], [3.85, 9.48, 29.58], [0.49, 7.23, 27.82], [2.82, 6.24, 27.2], [3.01, 3.56, 48.09], [5.31, 2.51, 48.82], [6.43, 3.29, 46.53], [6.4, 5.95, 46.43], [2.67, 3.3, 44.29], [5.18, 2.41, 44.34], [6.44, 3.29, 42.19], [6.42, 5.95, 42.19], [2.66, 3.29, 40.06], [5.16, 2.39, 40.06], [6.44, 3.29, 37.92], [1.39, 2.39, 37.92], [2.66, 3.29, 35.79], [5.16, 2.39, 35.79], [6.44, 3.29, 33.65], [6.42, 5.95, 33.65], [2.65, 3.29, 31.51], [5.19, 2.44, 31.43], [6.37, 3.11, 29.09], [6.4, 5.84, 29.31], [2.82, 3.57, 27.34], [5.09, 2.1, 26.93]], "largest_force_eV_per_A": 0.039}, "notes_on_the_results": {"warnings": ["LaAlO₃'s bare levels, and so the dipole, are those of its partly filled plane, and may be far from a real surface's. So may the line-up, where the crystals hardly bond.", "r²SCAN all but closes InAs's gap, so its edges are less sure."]}, "run_times": ["structure search with the learned potential PET-MAD and D3 (206 atoms): 530 s on 16 vCPUs (AMD EPYC).", "r²SCAN+rVV10 potentials and edges of a bulk crystal in our DFT code, 2 runs (2 to 5 atoms): 4 s each on 16 vCPUs (AMD EPYC).", "HSE06 band edges of a bulk crystal in our DFT code, 2 runs (2 to 5 atoms): 5 to 6 s each on 16 vCPUs (AMD EPYC).", "r²SCAN+rVV10 relaxation of a slab in our DFT code, 3 runs (66 to 206 atoms): 72 to 337 s each on 16 vCPUs (AMD EPYC, Intel Xeon).", "r²SCAN+rVV10 single point of a slab in our DFT code, 3 runs (66 to 206 atoms): 58 to 248 s each on 16 vCPUs (AMD EPYC, Intel Xeon)."]}